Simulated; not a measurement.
{"series": "Local modes of N_O–N_O in rutile GeO₂, by charge", "what_changes": "the charge", "about": "These values are gathered from the members' own records, and the series may have further members that aren't given here. A pair of members is compared in the methods that have both. The methods disagree on it if two put it in opposite orders, each by more than any stated margin, and it's otherwise too close to tell if one is within that margin. Signs are counted likewise. A percentage is null where the mean size is within the margin. Agreement between methods doesn't show that they're right.", "quantities": [{"quantity": "the harmonic wavenumber of the highest local vibrational mode of the defect's light atoms and their neighbours, in cm⁻¹", "methods_and_checks": ["Plane-wave PAW DFT in VASP, by finite displacements, in cells of 64 to 224 sites. Each method relaxes the defect itself, on one fixed lattice. A mode counts as local only outside the host's phonon bands, so a defect with none may still vibrate faster than one whose mode lies in a gap between them. Another method's value is for the mode that is highest in r²SCAN, though it may not be that method's own highest. It's r²SCAN's value times their ratio, which may be from a smaller cell or fewer k-points. A small v is a vacancy. For modes of heavier atoms, r²SCAN passed a check against 45 measured lines in semiconductors, with none in an oxide. It found no mode for one. Its harmonic values of the rest were 2.0% off on average and 9% at worst, and its changes between defects in one host were 8% off, with the right sign in 269 of the 270 that were over 3%. HSE06 was about 2% off, and PBEsol and RPBE 3 to 4% too low."], "members": [{"member": "-1", "note": "In r²SCAN it lies 10% above the host's phonon bands. The light atom with the largest share is N (78%), which is nearest to Ge at 1.84 Å and Ge at 1.85 Å.", "r²SCAN": 952.0, "HSE06": 984.0, "PBEsol": 912.0, "RPBE": 929.0}, {"member": "+2", "note": "In r²SCAN it lies 87% above the host's phonon bands. The light atom with the largest share is N (53%), which is nearest to N at 1.23 Å and Ge at 1.87 Å.", "r²SCAN": 1612.0, "HSE06": 1713.0, "PBEsol": 1592.0, "RPBE": 1558.0}], "agreement": {"margin": 10.0, "all methods": {"on_each_member's_sign": {"agree": 2, "disagree": 0}, "on_each_pair's_order": {"agree": 1, "disagree": 0}}, "HSE06 against r²SCAN": {"on_each_member's_sign": {"agree": 2, "disagree": 0}, "on_each_pair's_order": {"agree": 1, "disagree": 0}, "mean_difference": 66.5, "mean_absolute_difference_as_percent_of_the_mean_size": 5.2, "mean_absolute_difference_in_changes_between_members_as_percent_of_their_mean_size": 10.5}, "PBEsol against r²SCAN": {"on_each_member's_sign": {"agree": 2, "disagree": 0}, "on_each_pair's_order": {"agree": 1, "disagree": 0}, "mean_difference": -30.0, "mean_absolute_difference_as_percent_of_the_mean_size": 2.3, "mean_absolute_difference_in_changes_between_members_as_percent_of_their_mean_size": 3.0}, "RPBE against r²SCAN": {"on_each_member's_sign": {"agree": 2, "disagree": 0}, "on_each_pair's_order": {"agree": 1, "disagree": 0}, "mean_difference": -38.5, "mean_absolute_difference_as_percent_of_the_mean_size": 3.0, "mean_absolute_difference_in_changes_between_members_as_percent_of_their_mean_size": 4.7}}}]}